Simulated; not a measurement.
{"formula": "VPd4Au3", "space_group": "I4/mmm", "property": "magnetic ground state among collinear orders", "method": {"name": "r²SCAN", "program": "dft", "known_error": "On metals of V to Ni other than oxides and halides in our tests, it told rightly whether a magnet has a net moment or is an antiferromagnet in 82 of 96, made strong magnets' net moments 14% too large on average, and gave moments to 13 of 22 that have no magnetic order. Its competing phases and elements may have used any of our builds. Put on one zero, their energies agreed within 0.13 meV per atom in nine of ten, but about one magnetic run in fifty ended in another state."}, "notes": ["The moments are spins alone, and a site's is that within a sphere whose radius is about 0.4 of its atom's shortest bond.", "The values with spin–orbit coupling rest on a further run, with no atom moved and the spins started along c. All the others leave it out.", "Plain r²SCAN's moments in the antiferromagnetic metals that we tested were about right where the measured ones are large, but 1 to 2 μB too high where those are about 2 μB or less. Plain r²SCAN also gives moments, small or large, to many metals that have no magnetic order."], "caution": "Some of these results are doubtful; see the notes after them.", "values": {"magnetic_order": "antiferromagnetic", "kind_of_order_is_decided_in_this_method": false, "net_moment_μB_per_formula_unit": 0.0, "site_moments_μB": {"V": [1.83, -1.83], "Pd": [0.04, -0.04, 0.0]}, "with_spin_orbit": {"sizes_of_spin_moments_μB": {"V": 1.81}}, "without_it_on_the_same_k_points": {"sizes_of_spin_moments_μB": {"V": 1.82}}, "list_of_orders": [{"order": "parallel spins", "energy_meV_per_magnetic_atom": 0}, {"order": "spins opposed in half of the V–V pairs at 4.03 Å, half at 5.70 Å and 1/4 at 8.28 Å", "energy_meV_per_magnetic_atom": 8.5}, {"order": "the ground state's order (spins opposed in half of the V–V pairs at 4.03 Å, all at 5.70 Å and half at 8.28 Å)", "energy_meV_per_magnetic_atom": 11.1}, {"order": "spins opposed in all of the V–V pairs at 4.03 Å, none at 5.70 Å and half at 8.28 Å", "energy_meV_per_magnetic_atom": 20}]}, "structure": {"cell": {"a": 4.045, "c": 15.428}, "sites": [["V", "2a", 0, 0, 0], ["Pd", "8g", 0, 0.5, 0.1197], ["Au", "2b", 0, 0, 0.5], ["Au", "4e", 0, 0, 0.2515]], "relaxed_in": "r²SCAN", "starting_structure": "a guess, made by putting other elements into another crystal's structure, and relaxing or resizing it with learned potentials"}, "ground_state": {"method": "r²SCAN", "program": "dft", "energy_above_hull_meV_per_atom": 5}, "notes_on_the_results": {"notes": ["By their coarse meshes of k-points, the list's energies can be several meV off.", "The magnetic order is undecided, since the lowest states are too close to rank with confidence. One of them has a net moment of 2.3 μB per formula unit, and the values are for another. Spins are opposed in half of the V–V pairs at 4.04 Å and in all at 5.72 Å. The spins form alternating (101) layers, 3.9 Å apart.", "This is the lowest state found from six collinear starts. The list's distances and energies, per V, are from rougher runs with fewer k-points, on the structure relaxed from parallel spins. With the two compared states relaxed and with the full k-points, this state lies 1.8 meV per V below parallel spins. The list leaves out further states, from +44 up."]}}